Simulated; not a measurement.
{"property": "ideal tensile strength", "host": "Ge", "host_structure": "diamond-cubic", "load": "tension along [1 1 1]", "guest": "Sb on 1 of 16 Ge sites", "cell": "Ge15Sb", "series": ["The ideal strength of diamond-cubic Ge in tension along [1 1 1], with a guest on 1 of 16 Ge sites", "The ideal strength of diamond-cubic Ge in tension along [1 1 1], by its share of Sb on Ge sites"], "definition": "The crystal is stretched along [1 1 1], which is z, with its atoms and the other five stresses relaxed. The x axis is along [1 -1 0]. The guests form an ordered, neutral superlattice, whether or not so much would dissolve. Its planes of guests can set the peak, so a random solution's strength may be quite different. The ideal strength is the first peak of the true stress against the engineering strain, along a path that keeps the cell's periodicity and the symmetry that the load leaves. It is an upper bound for a crystal with no defects, and real ones usually fail far below it.", "method": "r²SCAN, PBEsol and RPBE each relaxed the crystal and followed its own path, in VASP 6.6.1 (a patched build), in a cell of 16 atoms with 216 k-points and Gaussian smearing of 0.1 eV. All values are from plane waves to 600 eV and the PAW datasets Ge_d_GW and Sb_d_GW. Stresses were corrected for the basis's Pulay stress. An optimiser of ours relaxed whatever the load's symmetry leaves free, until what was left should change the stress by about 1% or 0.02 GPa, though a point, even the peak, can be some 6% high where the crystal is about to give way. The highest point was then nudged, within that symmetry, and relaxed again more tightly. A fall of under 2% or 0.1 GPa isn't counted as a peak. The peak is the highest calculated point, so its strain can be off by half a step, and its stress can be about 2% low. HSE06 is a single point at r²SCAN's peak, on 8 k-points. Its stress is the slope of its energy along that path, with r²SCAN's change to the finer mesh added, so it only estimates its own peak. The runs had no spin, and at the highest stress a start from parallel moments found no lower state. With no load, the cell was also relaxed from a shake, which found nothing over 0.015 eV lower. It was then relaxed with each unlike bond of the guest pulled open by 1 Å, which found nothing over 0.01 eV lower. The pure host's path, on its own usual k-mesh, was tested near its highest stress, and further back if it was unstable there. The test took the phonons by finite displacements (Phonopy), at the 16 wavevectors of a supercell of 32 atoms with 54 k-points, and long waves in every direction from the elastic constants under that stress. It misses instabilities at other wavevectors, and any that has healed by that strain. Wavevectors are in the conventional cell's reciprocal vectors. Gaps are those on the k-mesh. There is no spin–orbit coupling, zero-point motion or temperature.", "known_errors": "Values of this sort haven't been checked against measurements. In a sample of cases, a finer k-mesh with less smearing moved most peaks by under 1%, but several metals' by up to 7%. Where a curve pauses, the mesh can also decide whether that pause counts as the first peak, and so change the value severalfold. Single points in a second code, our DFT code, on the same structures gave most peak stresses within 2%, and all over 1 GPa within 6%. Where PBEsol's peak was estimated in the same way as HSE06's, as a test, it missed that functional's own by 1% at the median, but by over 10% in a few cases. With free carriers the first slope is less certain than the peak. On the finer mesh with less smearing it rose by 6% with B in Si, though it didn't move with Si in AlN.", "doubts": ["Some of these results are doubtful; see the notes after them."], "peak_stress_GPa": {"r2SCAN": 11.9, "PBEsol": 11.6, "RPBE": 9.24, "HSE06": 12.3}, "agreement": "The methods span 3.06 GPa, or 27% of their mean size.", "strain_at_the_peak_percent": {"r2SCAN": 17.5, "PBEsol": 18.6, "RPBE": 17.5}, "how_the_path_ends": {"r2SCAN, PBEsol and RPBE": "The stress passes through a smooth peak."}, "earlier_instability": "Whether a distortion that the path forbids sets in earlier wasn't tested. In r²SCAN, in the pure host, no tested phonon or long wave is clearly unstable at a strain of 15.0%, where the stress is 98% of its highest.", "pure_host_peak_stress_on_the_same_k_points_GPa": {"r2SCAN": 14.6, "PBEsol": 13.6, "RPBE": 10.9}, "change_from_the_pure_host_percent": {"r2SCAN": -18.5, "PBEsol": -14.4, "RPBE": -15.2}, "agreement_on_the_change": "The methods agree on the sign. They span 4.1 percentage points, or 26% of their mean size.", "unstrained_crystal": {"space_group": "R3m (160)", "conventional_cell_to_which_the_indices_refer_as_a_mean_over_the_supercell": {"r2SCAN": {"a_ang": 5.768}, "PBEsol": {"a_ang": 5.759}, "RPBE": {"a_ang": 5.921}}, "volume_that_the_guest_adds_good_to_about_1_r2SCAN_ang3": 17.0, "structure_r2SCAN": {"cell_ang": [[-4.078, -2.354, 6.661], [4.078, -2.354, 6.661], [0.0, 4.709, 6.661]], "atoms_ang": ["Ge 0.000 0.000 2.650", "Ge 0.000 2.376 3.316", "Ge 0.000 2.212 5.778", "Ge 2.058 -1.188 3.316", "Ge 1.916 -1.106 5.778", "Ge 2.058 1.188 6.676", "Ge 2.028 1.171 9.163", "Ge -2.058 -1.188 3.316", "Ge -1.916 -1.106 5.778", "Ge -2.058 1.188 6.676", "Ge -2.028 1.171 9.163", "Ge 0.000 -2.376 6.676", "Ge 0.000 -2.342 9.163", "Ge 0.000 0.000 9.991", "Ge 0.000 0.000 12.475", "Sb 0.000 0.000 0.001"]}}, "path_r2SCAN": {"columns": ["strain_percent", "stress_GPa", "energy_meV_per_atom", "volume_change_percent", "strain_along_x_percent", "strain_along_y_percent", "the_Ge–Ge_bond_that_stretches_most_ang", "gap_eV"], "rows": ["0.0 | -0.04 | 0.0 | 0.0 | 0.0 | 0.0 | 2.487 | 0.0", "1.0 | 0.6 | 0.3 | 0.4 | -0.3 | -0.3 | 2.499 | 0.0", "2.5 | 2.11 | 3.3 | 1.3 | -0.6 | -0.6 | 2.523 | 0.0", "5.0 | 4.57 | 15.9 | 2.9 | -1.0 | -1.0 | 2.571 | 0.0", "7.5 | 6.79 | 36.9 | 4.7 | -1.3 | -1.3 | 2.63 | 0.0", "10.0 | 8.75 | 65.4 | 6.5 | -1.6 | -1.6 | 2.696 | 0.0", "12.5 | 10.3 | 100.1 | 8.5 | -1.8 | -1.8 | 2.771 | 0.0", "15.0 | 11.5 | 139.7 | 10.5 | -2.0 | -2.0 | 2.847 | 0.0", "17.5 | 11.9 | 181.8 | 12.7 | -2.1 | -2.1 | 2.96 | 0.0", "20.0 | 11.7 | 224.5 | 15.1 | -2.1 | -2.1 | 3.125 | 0.0", "22.5 | 9.07 | 262.7 | 18.0 | -1.8 | -1.8 | 3.482 | 0.0"]}, "path_PBEsol_strain_percent_and_stress_GPa": "0.0 0.01; 1.0 0.68; 2.5 2.14; 5.0 4.59; 7.5 6.88; 10.0 8.46; 12.5 9.91; 15.0 10.9; 17.5 11.6; 18.6 11.6; 20.0 11.5", "path_RPBE_strain_percent_and_stress_GPa": "0.0 -0.09; 1.0 0.64; 2.5 1.85; 5.0 3.94; 7.5 5.68; 10.0 7.41; 12.5 8.17; 15.0 9.03; 17.5 9.24; 18.8 9.03; 20.0 8.36", "at_the_highest_stress_r2SCAN": {"space_group": "R3m (160)", "stresses_xx_yy_zz_yz_xz_xy_GPa_tension_positive": [-0.02, -0.02, 11.9, 0.0, 0.0, 0.0], "bonds_in_the_cell_with_their_lengths_unstrained_and_here_ang": ["3 Ge–Ge: 2.49 to 2.96", "1 Ge–Sb: 2.65 to 3.06", "1 Ge–Ge: 2.48 to 2.86", "3 Ge–Ge: 2.47 to 2.82", "6 Ge–Ge: 2.47 to 2.50", "3 Ge–Ge: 2.48 to 2.50", "3 Ge–Sb: 2.65 to 2.67", "3 Ge–Ge: 2.47 to 2.48", "9 Ge–Ge: 2.49 to 2.50"], "structure": {"cell_ang": [[-3.993, -2.306, 7.826], [3.993, -2.306, 7.826], [0.0, 4.611, 7.826]], "atoms_ang": ["Ge 0.000 0.000 3.146", "Ge 0.000 2.347 3.938", "Ge 0.000 2.207 6.750", "Ge 2.032 -1.173 3.938", "Ge 1.911 -1.103 6.750", "Ge 2.010 1.160 7.806", "Ge 1.982 1.144 10.765", "Ge -2.032 -1.173 3.938", "Ge -1.911 -1.103 6.750", "Ge -2.010 1.160 7.806", "Ge -1.982 1.144 10.765", "Ge 0.000 -2.321 7.806", "Ge 0.000 -2.289 10.765", "Ge 0.000 0.000 11.760", "Ge 0.000 0.000 14.624", "Sb 0.000 0.000 0.089"]}}, "gaps_there_on_HSE06's_mesh_eV": {"HSE06": 0.0, "r2SCAN": 0.0}, "notes_on_the_results": {"doubts": ["HSE06's estimate is rough, since on its coarser k-mesh the same estimate of r²SCAN's own stress is 6% off."]}, "run_times": ["r²SCAN relaxation of the crystal, in VASP, 2 runs (2 atoms): 35 to 154 s each on 16 vCPUs (AMD EPYC).", "r²SCAN relaxations of the crystal with its guest, in VASP (16 atoms): 2,998 s on 32 vCPUs (AMD EPYC).", "r²SCAN relaxation of the crystal, in VASP (16 atoms): 15,046 s on 32 vCPUs (AMD EPYC).", "r²SCAN relaxations along the path, in VASP, 9 runs (16 atoms): 1,383 to 3,267 s each on 32 vCPUs (AMD EPYC, Intel Xeon).", "r²SCAN relaxations along the path, in VASP, 3 runs (2 atoms): 599 to 1,359 s each on 16 vCPUs (AMD EPYC).", "r²SCAN phonons and stiffness of the unstrained crystal, in VASP (32 atoms): 3,230 s on 32 vCPUs (AMD EPYC).", "r²SCAN phonons and stiffness of the strained crystal, in VASP (32 atoms): 3,542 s on 32 vCPUs (AMD EPYC).", "r²SCAN single point at the peak, and a trial of moments, in VASP (16 atoms): 1,200 s on 32 vCPUs (Intel Xeon).", "HSE06 single point at the peak, in VASP (16 atoms): 5,933 s on 32 vCPUs (AMD EPYC).", "r²SCAN single point at the peak, in VASP (16 atoms): 3,447 s on 32 vCPUs (AMD EPYC).", "PBEsol relaxation of the crystal, in VASP (16 atoms): 1,054 s on 32 vCPUs (Intel Xeon).", "PBEsol relaxations along the path, in VASP, 8 runs (16 atoms): 989 to 2,866 s each on 32 vCPUs (AMD EPYC, Intel Xeon).", "PBEsol relaxation of the crystal, in VASP (2 atoms): 47 s on 16 vCPUs (AMD EPYC).", "PBEsol relaxations along the path, in VASP (2 atoms): 246 s on 16 vCPUs (AMD EPYC).", "RPBE relaxation of the crystal, in VASP (16 atoms): 1,072 s on 32 vCPUs (Intel Xeon).", "RPBE relaxations along the path, in VASP, 6 runs (16 atoms): 1,375 to 6,067 s each on 32 vCPUs (AMD EPYC).", "RPBE relaxation of the crystal, in VASP (2 atoms): 286 s on 16 vCPUs (AMD EPYC).", "RPBE relaxations along the path, in VASP (2 atoms): 267 s on 16 vCPUs (Intel Xeon)."]}